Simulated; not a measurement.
{"reaction": "Ir(EtCp)(chd) + N2H4 → Ir(NH2NH)(chd) + EtCpH", "what": "Protolysis in the gas: the NH2NH of N2H4 takes the place of EtCp on Ir, and that leaves with its H.", "abbreviations": {"EtCpH": "1-ethylcyclopentadiene, C7H10", "EtCp": "ethylcyclopentadienyl, C7H9", "chd": "1,3-cyclohexadiene, C6H8"}, "about": "One reaction of two uncharged molecules in the gas. The first is a precursor for atomic layer or chemical vapour deposition, a fragment of one or the product of its earlier exchanges, and the other a co-reactant, etchant, by-product or radical that it may meet. Such reactions run where doses overlap, and are only analogues of those on a surface. The reaction was listed by rule, so the same pair may react faster in another way, and its molecules may never have been made. Each is taken as a monomer, though some, such as BH3 and many of Al's, dimerise. Formulas show which atoms are joined, and no multiple bonds.", "method": {"program": "PySCF 2.15.1, in Gaussian basis sets with density fitting. Elements beyond Kr have scalar-relativistic core potentials, and lighter ones no relativity.", "search": "The learned potential OrbMol-v2 searched each molecule's shapes, conformers and spins. It sought the path from random guesses with the bonds half made, and by drawing the free molecules together, and followed each saddle down on both sides. Isomers of one complex are taken to interconvert freely.", "structures": "The lowest few forms of each molecule and the lowest path's saddles were relaxed in ωB97X-D3(BJ), in def2-TZVP with def2-SVP on C and H. So were that path's intermediates, and the reactants' complex and the deepest one where the potential binds them by over 34 kJ/mol, in one whole spin. That functional also gave the harmonic vibrations (by finite differences), the dipoles, the Mayer bond orders and the Hirshfeld charges, whose free atoms are spherical, spin-restricted Hartree–Fock ones.", "energies": "Single points on those structures in def2-TZVPD, with no counterpoise correction. ωB97M-V is the main method, and each molecule has the spin that is lowest in it. Open shells are unrestricted, and so is a singlet saddle, pair's complex or molecule with a partly filled d shell, where ωB97X-D3(BJ) finds that lower. Those states were tested for stability only in that functional, from which the others start. The d⁰ molecules of Cr, Ru and Os were tested too, unless a doubt says otherwise, but are taken as open shells only where all four functionals prefer that by 8 kJ/mol or more, since exact exchange favours it. Other singlet molecules are restricted and untested. r²SCAN has no exact exchange, and usually puts barriers too low. Spin–orbit coupling is left out, but for the levels of free O, OH and halogen atoms, which are from separate first-order PBE0 runs in our DFT code.", "thermal_terms": "Ideal gases at 1 bar, of rigid rotors with unscaled harmonic vibrations, each in one conformer. The entropy of modes under about 100 cm⁻¹ is damped by Grimme's formula. All the methods share these terms.", "rates": "Transition-state theory from the free reactants over each saddle, with Eckart's tunnelling. That is in series with their meeting, as hard spheres 5 Å across, and with the products' parting, by detailed balance with such a meeting (or for a single product, with its falling apart at kT/h). They're forward rates, in the limit of high pressure, with any complex in a steady state. An error of 10 kJ/mol changes one eightfold at 300 °C. The shared entropies' error can be tenfold too, and isn't in the spread."}, "known_errors": ["Against measurements on small molecules, ωB97M-V missed three of our five marks. Its reaction enthalpies are off by 7 kJ/mol on average (8%) in 27 cases with no transition metal, which passed, and by 20 (24%) in 14 with one, which missed. Its 16 rates of abstraction are off threefold on average, which passed. Its 12 other rates are off twentyfold, and their changes between like cases by 106%, which missed. The worst are its only two of transition metals: Ti(NMe2)4 with NH3 is ten million times too slow, for no known reason, and Fe(CO)4 with H2, which changes spin, 20,000 times too fast. Its 20 activation energies are off by 7 kJ/mol (42%), which missed. In that order CCSD(T), which lacks that Ti case, is off by 6%, 16%, elevenfold, eightfold and 21%. Four more cases have no calculated rate. Nearly all the rates are of silanes and germanes, and none is of Mo, W, Ru, Rh or Ir, nor of an exchange between centres, a silylation, an addition to an oxo or a transfer of O.", "In 47 random cases with a rate, most of them small, a separate search from other random starts gave one over ten times higher in 1 (2%), by 300,000 times, and over ten times lower in 2.", "DFT refines only the potential's lowest saddle for a stage, unless that fails. "], "molecules": {"Ir(EtCp)(chd)": {"spin": "singlet", "reacting_bonds": ["Ir–C 2.19 Å, order 0.48; summed over that group's 5 donor atoms, 2.12"], "charges_e": ["Ir +0.15"], "dipole_D": 1.07, "symmetry_number": 1}, "N2H4": {"spin": "singlet", "reacting_bonds": ["H–N 1.02 Å, order 0.99"], "dipole_D": 2.04, "symmetry_number": 2}, "Ir(NH2NH)(chd)": {"spin": "singlet", "reacting_bonds": ["Ir–N 1.98 Å, order 0.82; summed over that group's 2 donor atoms, 1.31"], "charges_e": ["Ir +0.10"], "dipole_D": 2.71, "symmetry_number": 1}, "EtCpH": {"spin": "singlet", "reacting_bonds": ["H–C 1.11 Å, order 0.92"], "dipole_D": 0.76, "symmetry_number": 1}}, "reaction_enthalpy_at_298_K_kJ_mol": {"ωB97M-V": 163.4, "PW6B95-D3(BJ)": 159.7, "PBE0-D3(BJ)": 157.5, "r²SCAN-D4": 138.0, "range": "25.4 kJ/mol, 16% of their mean size", "signs": "agree"}, "of_which_zero_point_kJ_mol": -3.5, "reaction_entropy_at_298_K_J_mol_K": 27.5, "ωB97M-V_reaction_free_energy_at_1_bar_kJ_mol": {"100 °C": 152.9, "200 °C": 149.7, "300 °C": 146.4, "400 °C": 143.1}, "paths": [{"whole_spin": "singlet", "tries": 232, "path": "The lowest found. A lower one may exist.", "stages": [{"saddle_between": "the reactants' complex and the products' complex, by descents on the potential, whose saddle is like this one", "imaginary_mode_cm-1": "1213i", "enthalpy_over_the_free_reactants_at_298_K_kJ_mol": {"ωB97M-V": 162.8, "PW6B95-D3(BJ)": 159.9, "PBE0-D3(BJ)": 134.9, "r²SCAN-D4": 109.0, "range": "53.8 kJ/mol, 38% of their mean size", "signs": "agree"}, "of_which_zero_point_kJ_mol": -10.3, "entropy_at_298_K_J_mol_K": -162.4, "parting": ["Ir–C 2.24 Å, order 0.48; summed over that group's 5 donor atoms, 1.11", "H–N 1.38 Å, order 0.35"], "forming": ["Ir–N 2.06 Å, order 0.66; summed over that group's 2 donor atoms, 0.70", "H–C 1.32 Å, order 0.57"], "charge_on_the_first_reactants_atoms_e": -0.01, "structure_Å": "Ir 0.00 0.00 0.00; C 1.92 -0.19 5.10; H 2.43 -0.73 5.91; H 2.67 0.06 4.33; H 1.54 0.76 5.51; C 0.79 -1.03 4.52; H 0.08 -1.31 5.32; H 1.19 -1.98 4.14; C 0.01 -0.36 3.41; C 0.27 0.86 2.83; H 1.07 1.55 3.11; C -0.71 1.12 1.80; H -0.98 2.12 1.44; C -1.54 -0.03 1.70; H -2.54 -0.04 1.25; C -1.08 -1.01 2.70; H -1.78 -1.69 3.20; C 1.45 0.90 -1.25; H 2.48 1.04 -0.89; C 0.42 1.86 -0.93; H 0.64 2.75 -0.34; C -0.89 1.41 -1.28; H -1.72 1.99 -0.86; C -1.18 0.76 -2.62; H -1.34 1.55 -3.38; H -2.14 0.22 -2.54; C -0.04 -0.19 -3.01; H -0.43 -1.20 -3.21; H 0.45 0.14 -3.94; C 0.99 -0.28 -1.90; H 1.73 -1.08 -2.01; N 1.34 -2.74 0.42; H 2.00 -2.45 1.13; H 1.76 -2.46 -0.47; N 0.16 -1.95 0.63; H -0.62 -2.51 0.30; H -0.35 -1.76 1.90"}], "lowest_complexes_found": [{"what": "the products' complex", "enthalpy_over_the_free_reactants_at_298_K_kJ_mol": {"ωB97M-V": 89.9, "PW6B95-D3(BJ)": 96.6, "PBE0-D3(BJ)": 75.7, "r²SCAN-D4": 55.1, "range": "41.5 kJ/mol, 52% of their mean size", "signs": "agree"}, "entropy_at_298_K_J_mol_K": -185.3, "parting": ["Ir–C 2.18 Å, order 0.59; summed over that group's 5 donor atoms, 1.21", "H–N 2.42 Å, order 0.00"], "forming": ["Ir–N 2.07 Å, order 0.53; summed over that group's 2 donor atoms, 1.18", "H–C 1.10 Å, order 0.90"], "charge_on_the_first_reactants_atoms_e": -0.05}]}], "rates": {"°C": [100, 200, 300, 400], "log10_rate_constant_cm3_per_molecule_and_s": {"ωB97M-V": [-37.8, -32.8, -29.6, -27.3], "PW6B95-D3(BJ)": [-37.4, -32.5, -29.3, -27.1], "PBE0-D3(BJ)": [-33.9, -29.8, -27.1, -25.1], "r²SCAN-D4": [-30.2, -26.9, -24.7, -23.1], "range": [7.6, 5.9, 4.9, 4.2]}, "ωB97M-V_log10_chance_per_collision": [-28.4, -23.5, -20.3, -18.0], "ωB97M-V_limited_at_300_°C_by": "a saddle", "ωB97M-V_tunnelling_factor_at_the_highest_saddle": [1.0, 1.0, 1.0, 1.0]}, "run_times": ["search over shapes, conformers and spins, with the learned potential OrbMol-v2 (31 atoms): 228 s on 16 vCPUs (AMD EPYC).", "ωB97X-D3(BJ) relaxations and vibrations, and single points in four functionals, in PySCF (31 atoms): 3,992 s on 16 vCPUs (AMD EPYC).", "search over shapes, conformers and spins, with the learned potential OrbMol-v2, 3 runs (6 to 20 atoms): 16 to 54 s each on 4 vCPUs (AMD EPYC, Intel Xeon).", "ωB97X-D3(BJ) relaxations and vibrations, and single points in four functionals, in PySCF, 2 runs (6 to 17 atoms): 35 to 633 s each on 4 vCPUs (AMD EPYC).", "ωB97X-D3(BJ) relaxations and vibrations, and single points in four functionals, in PySCF (20 atoms): 1,784 s on 8 vCPUs (AMD EPYC).", "search for a reaction's path, with the learned potential OrbMol-v2, 2 runs (37 atoms): 2,784 to 3,286 s each on 16 vCPUs (AMD EPYC).", "ωB97X-D3(BJ) saddle search and vibrations, and single points in four functionals, in PySCF (37 atoms): 8,728 s on 16 vCPUs (AMD EPYC).", "ωB97X-D3(BJ) relaxation of a complex, its vibrations, and single points in four functionals, in PySCF (37 atoms): 7,209 s on 16 vCPUs (AMD EPYC)."]}